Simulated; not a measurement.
{"formula": "Bi6MgNb3O18", "space_group": "P1", "property": "surface energy and band edges", "of": {"face": "(1 0 -1)", "terminations": ["O, with O at 0.80 Å, O at 1.08 Å, Bi at 1.36 Å, NbO2 (out of NbO3) at 1.58 Å and BiO at 2.05 Å beneath it as cut", "O (out of NbO3), with Bi at 1.03 Å and NbO2 at 1.64 Å beneath it as cut"]}, "method": {"name": "r²SCAN on a slab", "program": "dft"}, "notes": ["The cut isn't flat, but goes round some atoms.", "The slab's two sides differ, so its energy and stress are their means, and any pair of numbers is in the order of the terminations.", "The slab is bare and stoichiometric. A learned potential (PET-OMat) chose its cut.", "The values leave out spin–orbit coupling.", "The remaining notes are on the crystal's structure and ground state.", "r²SCAN can choose the wrong magnetic order, or give one to a crystal that really has none."], "caution": "Some of these results are doubtful; see the notes after them.", "values": {"mean_surface_energy_J_per_m2": null, "ionisation_energy_eV": null, "electron_affinity_eV": null}, "structure": {"cell": {"a": 5.419, "b": 5.507, "c": 13.266, "alpha": 90.53, "beta": 101.63, "gamma": 89.78}, "sites": [["Bi", "1a", 0, 0, 0], ["Bi", "1a", 0.0309, 0.5197, 0.196], ["Bi", "1a", 0.2471, 0.5107, 0.623], ["Bi", "1a", 0.4319, 0.4578, 0.9973], ["Bi", "1a", 0.5773, 0.9964, 0.1995], ["Bi", "1a", 0.7494, 0.0205, 0.6192], ["Mg", "1a", 0.332, 0.072, 0.7781], ["Nb", "1a", 0.1611, 0.0618, 0.434], ["Nb", "1a", 0.6564, 0.5651, 0.4313], ["Nb", "1a", 0.8243, 0.5766, 0.7821], ["O", "1a", 0.0106, 0.3143, 0.7251], ["O", "1a", 0.0915, 0.7856, 0.7218], ["O", "1a", 0.2338, 0.2763, 0.103], ["O", "1a", 0.2595, 0.7697, 0.1037], ["O", "1a", 0.3262, 0.0966, 0.9266], ["O", "1a", 0.3262, 0.1236, 0.6029], ["O", "1a", 0.3715, 0.3675, 0.4244], ["O", "1a", 0.4616, 0.8784, 0.4325], ["O", "1a", 0.5168, 0.4064, 0.7727], ["O", "1a", 0.6661, 0.8966, 0.7709], ["O", "1a", 0.6373, 0.6094, 0.6006], ["O", "1a", 0.6685, 0.5882, 0.2958], ["O", "1a", 0.7396, 0.2764, 0.1077], ["O", "1a", 0.7705, 0.7749, 0.1086], ["O", "1a", 0.9125, 0.3148, 0.479], ["O", "1a", 0.977, 0.8007, 0.4851], ["O", "1a", 0.968, 0.5688, 0.9189], ["O", "1a", 1.0097, 0.055, 0.2988]], "relaxed_in": "r²SCAN", "starting_structure": "a guess, made by putting other elements into another crystal's structure, and relaxing or resizing it with learned potentials", "slab": {"atoms": 84, "thickness_A": 15.9, "surface_cell": {"a": 5.51, "b": 13.28, "gamma": 90.4}}}, "ground_state": {"method": "r²SCAN", "program": "dft", "energy_above_hull_meV_per_atom": 24, "magnetic_order": "ferromagnetic", "kind_of_order_is_decided_in_this_method": false}, "notes_on_the_results": {"notes": ["As cut, the slab seems to have an electric field inside, from a polar cut or from charge that passes between its sides, and it wasn't relaxed. Another termination of this face needn't have one. Such a field tilts a slab's levels, and makes its energy depend on its thickness. So its figures are unreliable, and none is given as a value.", "The cut breaks 9.6 Bi–O (2.24 to 2.67 Å), 2.7 Mg–O (2.07 to 2.11 Å) and 2.7 Nb–O (2.02 to 2.06 Å) bonds per nm², besides 2.7 Bi–O (2.76 to 2.95 Å) contacts, for the two new faces together.", "The remaining notes are on the crystal's structure and ground state.", "The magnetic order is undecided, since the lowest states are too close to rank with confidence.", "In r²SCAN, a gap as narrow as this crystal's is often half the real one, or less."], "on_the_method": {"known_error": "None applies, since it gives no value."}}, "run_times": {"this_property": ["The learned potential PET-OMat, first guess at the structure, which DFT may not use (28 atoms): 7 s on 4 vCPUs (AMD EPYC).", "The learned potential PET-OMat, screening and relaxations of candidate slabs, 5 runs: from 2.0 min (at most 96 atoms, 1 face) to 6.6 min (at most 200 atoms, 5 faces) on 16 vCPUs (AMD EPYC), summing to 19 min.", "r²SCAN single point, 33 runs (spin-polarised): from 35 s (28 atoms, 16 k-points, cell with vacuum) to 23 min (112 atoms, 32 k-points, cell with vacuum) on 16 vCPUs, summing to 4.4 h.", "r²SCAN single point, 3 runs (168 atoms, 32 k-points, spin-polarised, cell with vacuum): 24 to 39 min each on 32 vCPUs (Intel Xeon), summing to 94 min.", "r²SCAN relaxation in a fixed cell, 12 runs (spin-polarised, cell with vacuum): from 82 s (28 atoms, 20 k-points, 7 steps) to 41 min (112 atoms, 15 k-points, 17 steps) on 16 vCPUs, summing to 2.2 h.", "r²SCAN relaxation in a fixed cell (168 atoms, 15 k-points, spin-polarised, cell with vacuum, 19 steps): 45 min on 32 vCPUs (Intel Xeon).", "HSE06 single point with band energies (28 atoms, 24 k-points, bands at 4 k-points, spin-polarised): 2.6 min on 16 vCPUs (Intel Xeon).", "PBEsol+U single point (28 atoms, 9 k-points, spin-polarised): 26 s on 4 vCPUs (AMD EPYC).", "HSE06 single point, 4 runs (spin-polarised): from 93 s (28 atoms, 24 k-points) to 20 min (56 atoms, 8 k-points, cell with vacuum) on 16 vCPUs, summing to 41 min.", "HSE06 single point (112 atoms, 6 k-points, spin-polarised, cell with vacuum): 31 min on 32 vCPUs (Intel Xeon).", "r²SCAN single point with band energies, 3 runs (spin-polarised): from 10 s (28 atoms, 24 k-points, bands at 1 k-point) to 21 min (84 atoms, 50 k-points, bands at 22 k-points, cell with vacuum) on 16 vCPUs, summing to 22 min.", "r²SCAN single point with band energies (168 atoms, 32 k-points, bands at 17 k-points, spin-polarised, cell with vacuum): 25 min on 32 vCPUs (Intel Xeon).", "Together these used 233 vCPU-hours.", "These runs were for 8 cuts of its faces together."]}}